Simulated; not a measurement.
{"formula": "TaRhS4", "space_group": "Pmn2_1", "property": "spontaneous polarisation and its reversal", "method": {"name": "r²SCAN+rVV10, with a search for a non-polar structure from which the Berry phase could be followed, at 0 K", "program": "The DFT code, with our own scripts for that search", "known_error": "In our tests on eight crystals a second program repeated the reference's energy within about 4 meV per atom, but those references all had sound paths to their crystals, and lay less than 200 meV per atom above them."}, "notes": ["The reference was relaxed with its symmetry held, and is given with its own axes, origin and order of sites.", "The search went on to far references, which take a large shear, or a shift of over 1.2 Å for some atom or 0.56 Å as a root mean square.", "Of four far references that were found, DFT was given only the two that a learned potential, PET-OMat, chose after relaxing each itself. No value here is the potential's.", "References were sought only in the crystal's primitive cell. An antipolar order that needs a larger cell wasn't tried, and could lie far lower, even below the crystal.", "The values leave out spin–orbit coupling."], "caution": "The crystal's structure or ground state is in some doubt; see the notes after the results.", "values": {"spontaneous_polarisation_μC_per_cm2": null, "switching_barrier_upper_bound_meV_per_atom": null, "polar_well_depth_upper_bound_meV_per_atom": 2.9, "ideal_switching_field_upper_bound_MV_per_cm": null, "reference_energy_above_the_crystal_meV_per_atom": 2.9, "reference_structure": {"space_group": "C2/m", "cell": {"a": 23.754, "b": 3.444, "c": 11.41, "beta": 91.46}, "sites": [["Rh", "4i", 0.1227, 0, 0.2864], ["Rh", "4i", 0.3755, 0, 0.9837], ["Ta", "4i", 0.1232, 0, 0.8042], ["Ta", "4i", 0.3768, 0, 0.5012], ["S", "4i", 0.0679, 0, 0.6018], ["S", "4i", 0.0727, 0, 0.1047], ["S", "4i", 0.1892, 0, 0.9572], ["S", "4i", 0.1902, 0, 0.4458], ["S", "4i", 0.3215, 0, 0.2993], ["S", "4i", 0.3248, 0, 0.8019], ["S", "4i", 0.4424, 0, 0.6551], ["S", "4i", 0.4437, 0, 0.1421]]}}, "structure": {"cell": {"a": 3.447, "b": 11.398, "c": 11.79}, "sites": [["Rh", "2a", 0, 0.0347, 0], ["Rh", "2a", 0, 0.2357, 0.498], ["Ta", "2a", 0, 0.5527, 1.001], ["Ta", "2a", 0, 0.7535, 0.4986], ["S", "2a", 0, 0.057, 0.3955], ["S", "2a", 0, 0.1907, 0.8635], ["S", "2a", 0, 0.3528, 0.1108], ["S", "2a", 0, 0.3907, 0.636], ["S", "2a", 0, 0.5535, 0.3899], ["S", "2a", 0, 0.7018, 0.8675], ["S", "2a", 0, 0.8563, 0.102], ["S", "2a", 0, 0.9039, 0.6311]], "relaxed_in": "r²SCAN+rVV10", "starting_structure": "a guess, made by putting other elements into another crystal's structure, and relaxing or resizing it with learned potentials"}, "ground_state": {"method": "r²SCAN+rVV10", "program": "dft", "energy_above_hull_meV_per_atom": 0, "magnetic_order": "none"}, "notes_on_the_results": {"notes": ["No polarisation or barrier is given. The reference is a non-polar structure halfway to the reversed crystal, but on the way to it the gap closes, or falls under 0.15 eV, in r²SCAN+rVV10 (whose gaps are usually too narrow). Each atom is taken straight to a nearby place of its kind in the reversed copy, so routes on which a group turns far, and most on which layers slide, aren't tried.", "A far one, in space group Pbcm, lies 9.3 meV per atom above the crystal. It gives no polarisation, since on the way to it the gap closes, or falls under 0.15 eV, in r²SCAN+rVV10 (whose gaps are usually too narrow).", "The remaining notes are on the crystal's structure and ground state.", "At its size, the gap in r²SCAN+rVV10 is typically 20 to 40% too narrow, by our tests, and can be under half the real one."]}, "run_times": {"this_property": ["r²SCAN+rVV10 relaxation, 9 runs (24 atoms): from 13 s (40 k-points, 2 steps) to 2.6 min (40 k-points, 16 steps) on 16 vCPUs, summing to 6.8 min.", "r²SCAN+rVV10 single point with band energies, 4 runs (24 atoms): from 9 s (48 k-points, bands at 21 k-points) to 57 s (48 k-points, bands at 119 k-points) on 16 vCPUs, summing to 95 s.", "r²SCAN+rVV10 single point with Berry-phase polarisation, 10 runs (24 atoms, 90 k-points): 12 to 51 s each on 16 vCPUs, summing to 5.0 min.", "r²SCAN+rVV10 single point with Berry-phase polarisation, stopped by an error, 4 runs (24 atoms, 90 k-points): 37 s to 2.0 min each on 16 vCPUs, summing to 4.7 min.", "The learned potential PET-OMat, screening of polarisation-switching paths (24 atoms, 4 paths): 34 s on 4 vCPUs (Intel Xeon).", "Together these used 4.9 vCPU-hours."]}}